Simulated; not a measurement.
{"film": "amorphous In–Ga–Zn oxide (In:Ga:Zn = 1:4:1)", "defect": "one added O", "series": "Added O atoms in amorphous In–Ga–Zn oxide (In:Ga:Zn = 1:4:1), from site to site", "method": "Plane-wave PAW DFT in our DFT code, at the one k-point (¼, ¼, ¼) and at the film's own fixed lattice. r²SCAN found the structures, with the middle of a smooth cutoff at 330 eV in the searches and then at 540 eV. HSE06, DD-PBE0 and HISS are single points at those structures, at 510 eV. DD-PBE0 has 1/ε∞ = 0.294 of exact exchange, by the film's calculated ε∞, and HISS is a double range-separated hybrid. An even number of electrons was relaxed without spin, and then tested for a lower magnetic state in r²SCAN, but in the hybrids only at a peroxide's saddles with a narrow gap. \"HSE06, relaxed\" is no single point, but has each structure converged again in HSE06. At each charge DFT relaxed starting structures about the site. Where a first round of those gave a form of the wanted sort, with an even number of electrons, a learned potential proposed more. The lowest form of that sort was taken, which needn't be the lowest in the cell. Where hops were searched, it then settled, step by step, into any lower minimum that it reaches with its charge kept, either over less than 0.2 eV or, if that minimum is no hop away, by a way no higher than its lowest hop. The film wasn't annealed about it. At −2 the added O is an oxide ion like the rest, and is taken to be the one that is left over when all O are matched to the perfect film's sites by the least movement. At 0 two O are bonded, as a peroxide. The first starts lay within about 3.5 Å of the chosen O, and were followed wherever they relaxed to. The charge −1, which has one hole within 4.2 Å of the added O, was searched from their forms. A single hole counts as trapped if two atoms have at least 0.45 of its spin in r²SCAN, by Hirshfeld's moments. r²SCAN tends to spread a hole, and to distort the film too little about it. It may find none where a hybrid would, and the hybrids' single points may bind one too weakly. That, or a missed form, would make the correlation energy U too low. So a hole was also relaxed in HSE06 directly, with the metals pushed back from one O near the defect, and the spin set there. It began from r²SCAN's lowest minimum, or from the form with no hole, and r²SCAN's starts may include its result. In \"HSE06, relaxed\", levels and comparisons between sites take the lower of the two forms, unless that hole went over 4.2 Å away. Where it's over 0.1 eV the lower, those comparisons leave out the other methods' values that involve this charge, as a film's means always do. They leave out those values in every method where HSE06's hole didn't stay at the defect, and r²SCAN's lies over 0.2 eV above one that spread or went elsewhere. A hop moves the defect by over 1.5 Å, or changes which anions are bonded to each other. It keeps its charge all the way, and in r²SCAN has a barrier back of at least 0.15 eV. Ways on which the charge leaves for a band weren't aimed at, and don't count. An oxide ion often moves by pushing on the next, so any O within 3 Å of it may make that move. But where the spare's own place moves no more than 1.5 Å, it's called a rearrangement, and isn't ranked among the ion's hops. A peroxide's paths were searched without spin, so a lower one on which its two holes part would be missed. A hop's barrier is r²SCAN's highest saddle over the start, with no zero-point energy or correction for images. Where it has several, those within 0.1 eV of that one were tested too, and some lower ones, as where its prefactor is large. So was every saddle at which a peroxide's bond is over 1.6 Å long, or shared with a third O, as the hybrids raise those. Its rate adds the waiting time over any of them that lengthens the wait by a quarter or more in some method. An untested one may still be the slowest. A rate is along that one way, and counts no time in any minimum but the start. A hop's end may fall further. A single hop may be undone, so these aren't the activation energies of diffusion. Climbing-image nudged elastic bands (NEBs) ran towards the likeliest neighbouring minima. A saddle was sought at each hump, and any that converged was relaxed down both sides, until saddles, or NEBs with no hump, joined the two ends, or a few rounds had run. The lowest hops found are given, with each sort of end in turn. Rates are from harmonic transition-state theory with quantum modes and no thermal expansion, times Skodje and Truhlar's tunnelling factor for a parabolic barrier. A prefactor is one saddle's rate divided by exp(−barrier/kT), so it includes the zero-point energy, which the barrier leaves out. Every method's rate has r²SCAN's prefactor, in which any other mode within 15 cm⁻¹ of zero counts as 15. The modes are the whole cell's, at the lower cutoff. Structures and charges are r²SCAN's. A way that was still unjoined after a few rounds of NEBs was dropped, unless those put it under every joined hop, in which case more were run. In, Ga and Zn count as bonded to O, F or N within 2.65, 2.35 and 2.5 Å, and to Cl within 0.35 more. Two anions are bonded within 2.1 Å, or 2.3 with Cl. A metal's count of O leaves out an added O₂. Its bond to O is broken or made if it passes that length by 0.15 Å on both sides.", "film's_making": "The film is modelled by 8 cubic, periodic and stoichiometric cells of 174 atoms, with no surface and no hydrogen of their own. A learned potential cooled each from a melt, at 10 K/ps from 1,900 to 700 K, at no pressure. r²SCAN relaxed the cells to zero pressure, though a cube keeps a shear stress of about 1 GPa, and aged them: it put a vacancy (neutral, and +2) or a proton at each O, or a hydride beside each metal atom, relaxed, undid that and relaxed again, and kept any form that was over 0.04 eV lower with no O–O or metal–metal bond. A wider search can still find lower ones. A sputtered or ALD film isn't made so, and its structure may differ.", "known_errors": "At 14 sites of seven such defects in two compositions, r²SCAN's search was repeated with about twice the starts and paths. Two, of F and Cl in an O's place, found lower starts and hadn't ended. Of the others' 14 lowest barriers, eight stayed within 0.05 eV, and six fell, by 3 to 23%, so a lower hop is often missed. Converged again in cells four times as large, in r²SCAN at the lower cutoff, 13 barriers moved by 0.06 eV (root mean square; 4% of their mean), and one of them by about 20%. Another, which moves 26 atoms, didn't converge there. At the same structures, 94 r²SCAN barriers, none of them O₂'s, differed in VASP by 0.05 eV (root mean square; 4% of their mean), and the oxide ion's by 9%. Against the RPA at the same structures, 131 barriers of F, Cl, N₂ and the oxide ion differed by 8% in r²SCAN, 4% in HSE06, 5% in DD-PBE0 and 14% in HISS (root mean squares, over their mean of 1.3 eV). But 31 of a peroxide were on average 5% under the RPA's in r²SCAN, and 28% over it in HSE06, 33% in DD-PBE0 and 55% in HISS. These defects' prefactors weren't tested, and nor was the harmonic approximation.", "lab_check": "We know of no measured barrier or rate that is surely this defect's, so these values are unchecked.", "cell": {"atoms": "In12 Ga48 Zn12 O102", "side_Å": 12.86, "film's_density_g/cm³": 5.53}, "site": "cell 5, site 85, an O that was chosen at random, apart from its cell's others", "charges": [{"charge": "−2", "start": {"it_is": "an oxide ion", "its_anions": [{"atom": "O", "its_metals_(and_how_many_O_each_has)": "Ga at 1.84 Å (5 O), Ga at 1.96 Å (5 O), In at 2.06 Å (6 O)", "Bader_charge_e": -1.3}]}, "search": "22 relaxations at neighbouring places, 14 NEBs and 21 saddles, some of which may be the same", "hops": [{"hop": "the spare oxide ion moves on", "the_spare's_place_moves,_whichever_O_takes_it,_by_Å": 2.66, "saddles_on_the_way": 1, "film's_change": {"furthest_move": "O by 1.89 Å", "move_over_0.5_Å": "3 O, 2 Zn and 1 Ga", "bonds_broken": "1 Ga–O and 4 Zn–O", "bonds_made": "1 In–O, 4 Ga–O and 2 Zn–O"}, "saddle": {"its_unstable_mode_moves_most": "O", "moving_O's_metals": "Ga at 1.76 Å (4 O), In at 2.06 Å (5 O)", "atoms_within_3.5_Å_of_the_moving_O_xyz": "O 0.00 0.00 0.00; Ga 1.50 0.26 0.87; In -1.95 0.43 0.51; O 1.59 -1.56 1.43; O -1.10 2.32 0.68; Ga -0.17 -1.83 2.04; O -2.39 0.25 -1.56; O -1.76 -0.85 2.20; O 2.92 0.39 -0.32; O -0.88 -2.45 -1.81; O 2.03 -1.90 -1.65; O 1.67 0.97 2.66; Ga -0.20 3.27 -0.71; Ga 2.43 -2.45 0.05", "imaginary_wavenumber_cm⁻¹": 127}, "end": {"it_is": "an oxide ion", "its_anions": [{"atom": "O", "its_metals_(and_how_many_O_each_has)": "Ga at 1.83 Å (4 O), Ga at 1.88 Å (5 O), In at 2.17 Å (5 O)", "Bader_charge_e": -1.29}]}, "end_over_the_start_eV": {"r²SCAN": -0.12, "HSE06": -0.12, "DD-PBE0": -0.11, "HISS": 0.01, "HSE06, relaxed": -0.11}, "barrier_eV": {"r²SCAN": 0.72, "HSE06": 0.73, "DD-PBE0": 0.74, "HISS": 0.82, "HSE06, relaxed": 0.73}, "barrier's_range_across_methods": {"eV": 0.09, "percent_of_their_mean": 12}, "zero-point_change_eV": 0.0, "rates": {"100 °C": {"prefactor_THz": 0.21, "log10_of_the_rate_per_second": {"r²SCAN": 1.5, "HSE06": 1.5, "DD-PBE0": 1.3, "HISS": 0.3, "HSE06, relaxed": 1.4}, "range_in_decades": 1.3}, "250 °C": {"prefactor_THz": 0.2, "log10_of_the_rate_per_second": {"r²SCAN": 4.3, "HSE06": 4.3, "DD-PBE0": 4.1, "HISS": 3.4, "HSE06, relaxed": 4.2}, "range_in_decades": 0.9}, "400 °C": {"prefactor_THz": 0.19, "log10_of_the_rate_per_second": {"r²SCAN": 5.9, "HSE06": 5.8, "DD-PBE0": 5.7, "HISS": 5.2, "HSE06, relaxed": 5.8}, "range_in_decades": 0.7}}}, {"hop": "the spare oxide ion moves on", "the_spare's_place_moves,_whichever_O_takes_it,_by_Å": 3.27, "saddles_on_the_way": 3, "film's_change": {"furthest_move": "O by 1.78 Å", "move_over_0.5_Å": "6 O, 4 Ga and 1 In", "bonds_broken": "2 In–O and 6 Ga–O", "bonds_made": "6 Ga–O and 1 Zn–O"}, "saddle": {"its_unstable_mode_moves_most": "O", "moving_O's_metals": "Ga at 1.85 Å (5 O), Zn at 1.89 Å (5 O)", "atoms_within_3.5_Å_of_the_moving_O_xyz": "O 0.00 0.00 0.00; Ga 0.15 1.59 0.93; Zn 0.74 0.44 -1.68; Ga -2.52 0.65 -0.14; O -0.20 0.41 2.61; O 1.20 2.32 -0.61; O -1.57 2.22 0.33; O -2.48 -1.01 0.70; O 1.99 -1.03 -1.97; Ga 2.81 -1.19 -0.35; O -0.49 -0.13 -3.10; Ga 1.37 -0.50 2.82; O 2.79 -0.65 1.61; In -2.03 -0.70 2.66; Ga -0.94 -1.83 -2.81; O 1.98 -2.86 0.19", "imaginary_wavenumber_cm⁻¹": 169}, "end": {"it_is": "an oxide ion", "its_anions": [{"atom": "O", "its_metals_(and_how_many_O_each_has)": "Ga at 1.90 Å (5 O), Zn at 1.91 Å (5 O), Ga at 1.94 Å (5 O)", "Bader_charge_e": -1.31}]}, "end_over_the_start_eV": {"r²SCAN": 0.61, "HSE06": 0.54, "DD-PBE0": 0.52, "HISS": 0.51, "HSE06, relaxed": 0.54}, "barrier_eV": {"r²SCAN": 0.99, "HSE06": 0.94, "DD-PBE0": 0.94, "HISS": 0.92, "HSE06, relaxed": 0.95}, "barrier's_range_across_methods": {"eV": 0.07, "percent_of_their_mean": 8}, "zero-point_change_eV": 0.02, "rates": {"100 °C": {"prefactor_THz": 0.046, "log10_of_the_rate_per_second": {"r²SCAN": -2.7, "HSE06": -2.1, "DD-PBE0": -2.0, "HISS": -1.7, "HSE06, relaxed": -2.1}, "range_in_decades": 1.0}, "250 °C": {"prefactor_THz": 0.048, "log10_of_the_rate_per_second": {"r²SCAN": 1.1, "HSE06": 1.6, "DD-PBE0": 1.7, "HISS": 1.8, "HSE06, relaxed": 1.6}, "range_in_decades": 0.7}, "400 °C": {"prefactor_THz": 0.049, "log10_of_the_rate_per_second": {"r²SCAN": 3.3, "HSE06": 3.6, "DD-PBE0": 3.7, "HISS": 3.8, "HSE06, relaxed": 3.6}, "range_in_decades": 0.6}}}], "barriers_of_the_other_hops_that_were_found,_in_r²SCAN_at_the_lower_cutoff_eV": [1.03, 1.2, 1.26, 1.51, 1.6], "notes": ["r²SCAN's search also met a minimum 0.12 eV under the start, with the defect 2.6 Å away and 6 of the atoms moved by over 0.5 Å."]}, {"charge": "0", "start": {"it_is": "a peroxide ion", "bonds": ["O–O at 1.464 Å"], "its_anions": [{"atom": "O", "its_metals_(and_how_many_O_each_has)": "Ga at 1.96 Å (5 O), In at 2.28 Å (6 O)", "Bader_charge_e": -0.72}, {"atom": "O", "its_metals_(and_how_many_O_each_has)": "Ga at 1.97 Å (5 O), Ga at 2.11 Å (5 O)", "Bader_charge_e": -0.7}]}, "search": "36 relaxations at neighbouring places, 15 NEBs and 17 saddles, some of which may be the same", "hops": [{"hop": "the O–O bond passes to another pair of O", "saddles_on_the_way": 2, "film's_change": {"furthest_move": "O by 1.24 Å", "move_over_0.5_Å": "2 O", "bonds_broken": "1 Ga–O"}, "saddle": {"its_unstable_mode_moves_most": "O", "bonds": ["O–O at 2.065 Å", "O–O at 1.778 Å"], "its_anions": [{"atom": "O", "its_metals_(and_how_many_O_each_has)": "Ga at 1.89 Å (6 O), In at 2.12 Å (6 O)", "Bader_charge_e": -1.11}, {"atom": "O", "its_metals_(and_how_many_O_each_has)": "Ga at 1.91 Å (5 O), Ga at 1.94 Å (5 O), In at 2.34 Å (7 O)", "Bader_charge_e": -1.01}, {"atom": "O", "its_metals_(and_how_many_O_each_has)": "Ga at 2.01 Å (5 O), Ga at 2.05 Å (6 O)", "Bader_charge_e": -0.68}], "moving_O's_metals": "Ga at 2.01 Å (5 O), Ga at 2.05 Å (6 O)", "atoms_within_3.5_Å_of_the_moving_O_xyz": "O 0.00 0.00 0.00; O 0.81 1.34 0.84; Ga -0.98 0.94 1.48; Ga 1.20 -1.66 -0.11; O -0.57 -1.83 -0.76; O 2.63 -0.32 -0.70; O 2.02 -1.22 1.71; O -2.69 1.12 0.65; O -0.79 -0.07 2.97; Ga 2.15 0.81 -2.07; O 0.95 -0.10 -3.06; Ga -2.98 0.60 -1.09; O -1.85 1.23 -2.38; Ga 1.39 3.00 0.10; O 1.49 2.48 -1.83; Ga 0.95 -0.73 3.24; In 2.97 0.82 1.57", "imaginary_wavenumber_cm⁻¹": 272}, "end": {"it_is": "a peroxide ion", "bonds": ["O–O at 1.487 Å"], "its_anions": [{"atom": "O", "its_metals_(and_how_many_O_each_has)": "Ga at 1.91 Å (5 O), In at 2.24 Å (7 O), Ga at 2.29 Å (5 O)", "Bader_charge_e": -0.79}, {"atom": "O", "its_metals_(and_how_many_O_each_has)": "Ga at 1.90 Å (5 O)", "Bader_charge_e": -0.66}]}, "end_over_the_start_eV": {"r²SCAN": 0.96, "HSE06": 1.04, "DD-PBE0": 1.06, "HISS": 1.08}, "barrier_eV": {"r²SCAN": 1.16, "HSE06": 1.55, "DD-PBE0": 1.65, "HISS": 1.85, "HSE06, relaxed": 1.55}, "barrier's_range_across_methods": {"eV": 0.69, "percent_of_their_mean": 44}, "zero-point_change_eV": -0.04, "rates": {"100 °C": {"prefactor_THz": 21.0, "log10_of_the_rate_per_second": {"r²SCAN": -2.3, "HSE06": -7.7, "DD-PBE0": -8.9, "HISS": -11.6, "HSE06, relaxed": -7.7}, "range_in_decades": 9.3}, "250 °C": {"prefactor_THz": 18.0, "log10_of_the_rate_per_second": {"r²SCAN": 2.1, "HSE06": -1.7, "DD-PBE0": -2.6, "HISS": -4.5, "HSE06, relaxed": -1.7}, "range_in_decades": 6.6}, "400 °C": {"prefactor_THz": 17.0, "log10_of_the_rate_per_second": {"r²SCAN": 4.6, "HSE06": 1.6, "DD-PBE0": 0.9, "HISS": -0.6, "HSE06, relaxed": 1.6}, "range_in_decades": 5.2}}, "notes": ["At the end, relaxing in HSE06 led to another structure, with a move of 0.9 Å, so that has no value."]}], "barriers_of_the_other_hops_that_were_found,_in_r²SCAN_at_the_lower_cutoff_eV": [1.25, 1.29, 1.49, 1.51, 1.81, 2.09, 2.28], "notes": ["In r²SCAN, HSE06, DD-PBE0, HISS and relaxed HSE06, another charge's lowest form lies under the top of every hop that was found, so it may sooner change its charge in a film that has free electrons. Doing so in place may take more."]}], "note_on_the_runs": "A run of rough relaxations has up to four, with the time of all and the steps of the longest.", "run_times": ["rough r²SCAN relaxations of a search, in our DFT code, 15 runs (175 atoms): 294 to 2,606 s each on 4 vCPUs (AMD EPYC, Intel Xeon).", "rough r²SCAN bands, with their saddles and descents, in our DFT code, 29 runs (175 atoms): 508 to 5,291 s each on 4 vCPUs (AMD EPYC, Intel Xeon).", "r²SCAN saddle search and single point, in our DFT code, 3 runs (175 atoms): 280 to 617 s each on 8 vCPUs (AMD EPYC, Intel Xeon).", "single points in HSE06, DD-PBE0, HISS, with the search for lower states, in our DFT code, 6 runs (175 atoms): 44 to 87 s each on one H100.", "HSE06 saddle search and single point, in our DFT code, 3 runs (175 atoms): 28 to 32 s each on one H100.", "r²SCAN relaxation and single point, in our DFT code, 3 runs (175 atoms): 379 to 1,094 s each on 8 vCPUs (Intel Xeon).", "HSE06 relaxation and single point, in our DFT code, 3 runs (175 atoms): 25 to 28 s each on one H100.", "the whole cell's rough r²SCAN force constants, by finite differences, in our DFT code, 5 runs (175 atoms): 192 to 209 s each on one H100."]}